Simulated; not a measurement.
{"series": "Ordered monolayers: O–H* + R–SiMe₂(NMe₂) → O–SiMe₂R* + HNMe₂; hydroxylated α-Al₂O₃(1-102), with 4.1 terminal OH and 4.1 bridging OH per nm²; 2.74 molecules per nm²", "what_changes": "the tail", "about": "These values are gathered from the members' own records, and the series may have further members that aren't given here. A pair of members is compared in the methods that have both. The methods disagree on it if two put it in opposite orders, each by more than any stated margin, and it's otherwise too close to tell if one is within that margin. Signs are counted likewise. A percentage is null where the mean size is within the margin. Agreement between methods doesn't show that they're right.", "quantities": [{"quantity": "the energy of the equation, per molecule, in eV", "methods_and_checks": ["Plane-wave PAW DFT in VASP 6.6.1, at 0 K with no vibrations. rev-vdW-DF2 relaxed the structures, and r²SCAN+rVV10, optB88-vdW and BEEF-vdW are single points on those. The values are for the face as it was prepared, unless a doubt says otherwise. These calculations missed our marks against measured monolayers, as their changes of work function are off by 69 to 87%, mostly too negative, and their energies are unchecked. A second, harder search of 55 random layers found a packing over 0.1 eV lower for 3 of them, by up to 0.3 eV (16%). It moved their changes of work function, which depend strongly on the packing, by about 0.14 eV (12%) on average, and by up to 1.6 eV."], "members": [{"member": "R = butyl", "rev-vdW-DF2": -1.07, "r²SCAN+rVV10": -1.16, "optB88-vdW": -1.31, "BEEF-vdW": -1.01}, {"member": "R = phenyl", "rev-vdW-DF2": -1.02, "r²SCAN+rVV10": -1.17, "optB88-vdW": -1.28, "BEEF-vdW": -0.83}, {"member": "R = octyl", "rev-vdW-DF2": -1.27, "r²SCAN+rVV10": -1.36, "optB88-vdW": -1.62, "BEEF-vdW": -1.15}, {"member": "R = 1H,1H,2H,2H-perfluorodecyl", "rev-vdW-DF2": -1.4, "r²SCAN+rVV10": -1.67, "optB88-vdW": -1.96, "BEEF-vdW": -1.43}, {"member": "R = octadecyl", "rev-vdW-DF2": -2.1, "r²SCAN+rVV10": -2.17, "optB88-vdW": -2.81, "BEEF-vdW": -1.88}], "agreement": {"margin": 0.1, "all methods": {"on_each_member's_sign": {"agree": 5, "disagree": 0}, "on_each_pair's_order": {"agree": 9, "disagree": 0, "too_close_to_tell": 1}}, "r²SCAN+rVV10 against rev-vdW-DF2": {"on_each_member's_sign": {"agree": 5, "disagree": 0}, "on_each_pair's_order": {"agree": 9, "disagree": 0, "too_close_to_tell": 1}, "mean_difference": -0.134, "mean_absolute_difference_as_percent_of_the_mean_size": 9.8, "mean_absolute_difference_in_changes_between_members_as_percent_of_their_mean_size": 18.5}, "optB88-vdW against rev-vdW-DF2": {"on_each_member's_sign": {"agree": 5, "disagree": 0}, "on_each_pair's_order": {"agree": 9, "disagree": 0, "too_close_to_tell": 1}, "mean_difference": -0.424, "mean_absolute_difference_as_percent_of_the_mean_size": 30.9, "mean_absolute_difference_in_changes_between_members_as_percent_of_their_mean_size": 49.8}, "BEEF-vdW against rev-vdW-DF2": {"on_each_member's_sign": {"agree": 5, "disagree": 0}, "on_each_pair's_order": {"agree": 9, "disagree": 0, "too_close_to_tell": 1}, "mean_difference": 0.112, "mean_absolute_difference_as_percent_of_the_mean_size": 9.0, "mean_absolute_difference_in_changes_between_members_as_percent_of_their_mean_size": 25.3}}}, {"quantity": "the change of work function, in eV", "methods_and_checks": ["Plane-wave PAW DFT in VASP 6.6.1, at 0 K with no vibrations. rev-vdW-DF2 relaxed the structures, and r²SCAN+rVV10, optB88-vdW and BEEF-vdW are single points on those. The values are for the face as it was prepared, unless a doubt says otherwise. These calculations missed our marks against measured monolayers, as their changes of work function are off by 69 to 87%, mostly too negative, and their energies are unchecked. A second, harder search of 55 random layers found a packing over 0.1 eV lower for 3 of them, by up to 0.3 eV (16%). It moved their changes of work function, which depend strongly on the packing, by about 0.14 eV (12%) on average, and by up to 1.6 eV."], "members": [{"member": "R = butyl", "rev-vdW-DF2": 0.22, "r²SCAN+rVV10": 0.23, "optB88-vdW": 0.22, "BEEF-vdW": 0.23}, {"member": "R = phenyl", "rev-vdW-DF2": 0.11, "r²SCAN+rVV10": 0.12, "optB88-vdW": 0.11, "BEEF-vdW": 0.12}, {"member": "R = octyl", "rev-vdW-DF2": 0.18, "r²SCAN+rVV10": 0.19, "optB88-vdW": 0.18, "BEEF-vdW": 0.19}, {"member": "R = 1H,1H,2H,2H-perfluorodecyl", "rev-vdW-DF2": 0.99, "r²SCAN+rVV10": 1.02, "optB88-vdW": 1.0, "BEEF-vdW": 1.0}, {"member": "R = octadecyl", "rev-vdW-DF2": 0.15, "r²SCAN+rVV10": 0.16, "optB88-vdW": 0.15, "BEEF-vdW": 0.15}], "agreement": {"margin": 0.3, "all methods": {"on_each_member's_sign": {"agree": 1, "disagree": 0, "too_close_to_tell": 4}, "on_each_pair's_order": {"agree": 4, "disagree": 0, "too_close_to_tell": 6}}, "r²SCAN+rVV10 against rev-vdW-DF2": {"on_each_member's_sign": {"agree": 1, "disagree": 0, "too_close_to_tell": 4}, "on_each_pair's_order": {"agree": 4, "disagree": 0, "too_close_to_tell": 6}, "mean_difference": 0.014, "mean_absolute_difference_as_percent_of_the_mean_size": 4.2, "mean_absolute_difference_in_changes_between_members_as_percent_of_their_mean_size": 2.2}, "optB88-vdW against rev-vdW-DF2": {"on_each_member's_sign": {"agree": 1, "disagree": 0, "too_close_to_tell": 4}, "on_each_pair's_order": {"agree": 4, "disagree": 0, "too_close_to_tell": 6}, "mean_difference": 0.002, "mean_absolute_difference_as_percent_of_the_mean_size": 0.6, "mean_absolute_difference_in_changes_between_members_as_percent_of_their_mean_size": 1.1}, "BEEF-vdW against rev-vdW-DF2": {"on_each_member's_sign": {"agree": 1, "disagree": 0, "too_close_to_tell": 4}, "on_each_pair's_order": {"agree": 4, "disagree": 0, "too_close_to_tell": 6}, "mean_difference": 0.008, "mean_absolute_difference_as_percent_of_the_mean_size": 2.4, "mean_absolute_difference_in_changes_between_members_as_percent_of_their_mean_size": 1.1}}}]}